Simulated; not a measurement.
{"formula": "Gd2O2(SO4)", "space_group": "C2/c", "property": "effective masses", "method": {"name": "r²SCAN without spin–orbit coupling or phonons, as the bare bands' conductivity masses, averaged over each edge's carriers at 300 K", "program": "The DFT code and BoltzTraP2 26.3.1"}, "notes": ["A carrier's mass is the harmonic mean over directions.", "The distance to the next band is the least at one k-point, among the states within 0.1 eV of the edge.", "Spin–orbit coupling on its heavy atoms can change the masses markedly.", "The moments are held in their order, which a real crystal may have lost at 300 K. Another order, even of nearly the same energy, can halve or double a heavy mass.", "Values are capped at 50 mₑ. A heavier mass is only rough, and the interpolation's noise can make it far too light.", "Coordinates of k are in the reciprocal axes of the conventional cell.", "The remaining notes are on the crystal's structure and ground state.", "The gap in r²SCAN is typically 20 to 30% too narrow, by our tests.", "r²SCAN can choose the wrong magnetic order, or give one to a crystal that really has none."], "caution": "Some of these results are doubtful; see the notes after them.", "structure": {"cell": {"a": 13.64, "b": 4.181, "c": 8.095, "beta": 107.66}, "sites": [["Gd", "8f", 0.1701, 0.008, 0.0844], ["S", "4e", 0, 0.4445, 0.25], ["O", "8f", 0.0007, 0.2344, 0.3987], ["O", "8f", 0.0933, 0.3573, 0.7966], ["O", "8f", 0.2458, 0.4826, 0.623]], "relaxed_in": "r²SCAN", "starting_structure": "a guess, made by putting other elements into another crystal's structure, and relaxing or resizing it with learned potentials"}, "values": {"electron_mass_mₑ": "over 50", "electron_masses_by_direction_mₑ": {"along b": "over 50", "at 24° from [101]": "over 50", "at 6° from [10−1]": "over 50"}, "electron_density_of_states_mass_mₑ": 35, "effective_density_of_conduction_states_at_300_K_per_cm3": 5.2e+21, "conduction_bottom_at": "Γ", "distance_to_the_next_conduction_band_of_its_spin_eV": 0.0, "hole_mass_mₑ": 2.9, "hole_masses_by_direction_mₑ": {"along b": 1.6, "along c": 2.4, "normal to the bc plane": "over 50"}, "hole_density_of_states_mass_mₑ": 13, "effective_density_of_valence_states_at_300_K_per_cm3": 1.2e+21, "valence_top_at": "near k = (0.67, 0.27, −0.42)", "distance_to_the_next_valence_band_of_its_spin_eV": 0.0}, "ground_state": {"method": "r²SCAN", "program": "dft", "energy_above_hull_meV_per_atom": 0, "magnetic_order": "antiferromagnetic"}, "notes_on_the_results": {"notes": ["Electrons, whose edge lies at Γ: 94 mₑ along b, 110 at 24° from [101] and 180 at 6° from [10−1], with a harmonic mean of 120. Their density-of-states mass, with all bands and valleys, is 35.0 mₑ. At the edge's own wavevector, the next band of its spin lies 0.04 eV higher. Among the states within 0.1 eV of the edge, that vertical distance falls to zero.", "Holes, whose edge lies at a point near k = (0.67, 0.27, −0.42): 1.61 mₑ along b, 2.40 along c and 110 normal to the bc plane, with a harmonic mean of 2.87. Their density-of-states mass, with all bands and valleys, is 12.9 mₑ. At the edge's own wavevector, the next band of its spin lies 0.04 eV lower. Among the states within 0.1 eV of the edge, that vertical distance falls to zero.", "The conduction bottom is probably gadolinium's empty 4f level, as it chiefly was in 161 of the 162 similar crystals with such heavy electrons whose edges we analysed. The electrons' masses then depend strongly on where that level falls, and in one repeat a second code's was nearly three times as heavy."], "on_the_method": {"known_error": "We have no test on magnets or on bands as narrow as its electrons', whose masses depend strongly on the functional, and whose real carriers often hop as small polarons."}}, "run_times": {"this_property": ["r²SCAN single point with band energies, 6 runs (18 atoms, 200 k-points, spin-polarised): from 31 s (bands at 269 k-points) to 2.4 min (bands at 320 k-points) on 16 vCPUs, summing to 8.8 min.", "BoltzTraP2, band interpolation and Boltzmann transport (18 atoms, 36 bands, 586 irreducible k-points): 37 s on 4 vCPUs (AMD EPYC).", "Together these used 2.4 vCPU-hours."]}}